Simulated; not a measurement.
{"formula": "Hf3Ag", "space_group": "Pm-3n", "property": "orbital make-up of the electronic states", "method": {"name": "r²SCAN, with Löwdin's projections of the states", "program": "our DFT code", "known_error": "In our tests on 61 crystals, our DFT code and VASP agreed within 0.05 eV on a centre and 1 point on a share nine times in ten, but another choice of orbitals often changes a share by 10 to 60% of itself, and typically moves a centre by 0.1 eV, or by 0.3 for an early metal's d and 0.7 for a metal's p."}, "notes": ["Our DFT code projects the states on free atoms' orbitals, made orthogonal by Löwdin's method, and our own script averages over energy, so counts and shares are approximate.", "A shell's centre is the mean energy of the middle 80% of its filled states, over all its element's atoms, and its marks are the means around their 10% and 90% points. Its count includes its share of the bonds, so a formally empty shell has one too.", "Energies are from the Fermi level, and states are counted down to −12 eV, or −17 for Hf 5d. A shell may have gaps between its marks, so its centre is a mean and needn't be a level. Weight in a distant band can pull a mark far out, and the centre too.", "Densities of states are of both spins, and are converged to about 5%, except beside narrow peaks and in dips. Those at the Fermi level are averaged over about 0.1 eV, so beside a steep edge they take in its tail.", "The rest of the states lies in shells that aren't named, such as most elements' outer s, or in no orbital, as between the atoms. Most metals' empty p shells aren't projected on, so their neighbours' counts and shares take in part of that weight.", "These states are calculated without spin–orbit coupling, which would split Hf 5d."], "values": {"filled_shells": {"Hf 5d": {"electrons_per_atom": 3.1, "centre_eV": -1.38, "lower_mark_eV": -4.3, "upper_mark_eV": -0.2}, "Ag 4d": {"electrons_per_atom": 9.6, "centre_eV": -5.34, "lower_mark_eV": -5.6, "upper_mark_eV": -4.7}}, "states_at_the_fermi_level_per_eV_per_atom": 0.96, "mean_states_per_eV_per_atom_in_ranges_from_the_fermi_level": {"−1.5 to 0 eV": 1.14, "−0.3 to 0 eV": 1.25, "0 to 0.3 eV": 0.92, "0 to 1.5 eV": 0.94}, "shares_at_the_fermi_level_percent": {"Hf 5d": 86, "Ag 4d": 2, "the rest": 11}, "states_at_the_fermi_level_per_eV_per_atom_of_its_element": {"Hf 5d": 1.1, "Ag 4d": 0.085}}, "structure": {"cell": {"a": 5.477}, "sites": [["Hf", "6c", 0.25, 0, 0.5], ["Ag", "2a", 0, 0, 0]], "relaxed_in": "r²SCAN", "starting_structure": "a guess, made by putting other elements into a known structure and scaling its cell"}, "ground_state": {"method": "r²SCAN", "program": "our DFT code", "energy_above_hull_meV_per_atom": 151, "magnetic_order": "none"}, "notes_on_the_results": {"notes": ["Within 1.5 eV of the Fermi level the density of states, per eV and atom and averaged over about 0.1 eV, is highest (1.82) at +1.10 eV. Within 1.5 eV of the Fermi level it is lowest (0.27) at +0.50 eV."]}, "run_times": {"this_property": ["Our DFT code, r²SCAN single point with density of states (8 atoms, 7×7×7 k-mesh, 12×12×12 k-mesh for the density of states): 21 s on 4 vCPUs (AMD EPYC)."]}}